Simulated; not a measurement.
{"series": "Core-level shifts of the host's atoms around a guest on a site of N next to a vacancy of N in β-Si₃N₄", "what_changes": "the guest and the charge, and with them at times the shape or the kind of site", "about": "These values are gathered from the members' own records, and the series may have further members that aren't given here. A pair of members is compared in the methods that have both. The methods disagree on it if two put it in opposite orders, each by more than any stated margin, and it's otherwise too close to tell if one is within that margin. Signs are counted likewise. A percentage is null where the mean size is within the margin. Agreement between methods doesn't show that they're right.", "quantities": [{"quantity": "the Si 2p shift of the defect's own Si, or else of the one whose bonds it changes most, or if our count of bonds finds none, of the one within 5.5 Å that has the largest initial-state shift, against its own site in the perfect crystal (or, if it's on none, the mean of the sites), in eV", "methods_and_checks": ["Each is a ΔSCF shift in VASP, with a whole core hole, on r²SCAN's structure in a cell of 168 sites, and is positive for a higher binding energy. A small v is a vacancy. This method missed its lab check: r²SCAN's shifts of hosts' atoms were a mean 56% off those measured for the same bonds at surfaces, at interfaces and in films, mostly too large at charged defects and too small at neutral ones, and its shifts of guests were 89% off. That of Si–H in silicon had the wrong sign, and no metal's line was checked. In our tests on a few gas molecules, the frozen core of this PAW file for Si made Si 2p shifts about 10% larger than all-electron ΔSCF's in PySCF with bonds to F or Cl, and about 20% with bonds to O."], "members": [{"member": "C_N–v_N(+2)", "note": "The Si is on or near a site of its own, 1.7 Å from the nearest part of the defect, and has 1 C at 1.68 Å and 2 N at 1.69 Å. The empty site of N is of kind 2 of 2, which has 3 Si at 1.73 Å in the perfect crystal. The site of N that holds C is of kind 1 of 2, which has 3 Si at 1.73 to 1.74 Å in the perfect crystal.", "HSE06": 0.3}, {"member": "C_N–v_N(0)", "note": "The Si is on or near a site of its own, 1.7 Å from the nearest part of the defect, and has 1 C at 1.68 Å and 2 N at 1.70 Å. The empty site of N is of kind 2 of 2, which has 3 Si at 1.73 Å in the perfect crystal. The site of N that holds C is of kind 1 of 2, which has 3 Si at 1.73 to 1.74 Å in the perfect crystal. Another Si's initial-state shift in r²SCAN is the other way, +0.31 eV against this one's -0.25.", "HSE06": -0.5}, {"member": "O_N–v_N(0)", "note": "The Si is on or near a site of its own, 1.1 Å from the nearest part of the defect, and has 2 N at 1.83 Å and 2 Si at 2.32 to 2.49 Å. The empty site of N is of kind 2 of 2, which has 3 Si at 1.73 Å in the perfect crystal. The site of N that holds O is of kind 1 of 2, which has 3 Si at 1.73 to 1.74 Å in the perfect crystal.", "HSE06": -0.91}]}, {"quantity": "the N 1s shift of any N that is bonded to H, or else of the defect's own N, or else of the one whose bonds it changes most, or if our count of bonds finds none, of the one within 5.5 Å that has the largest initial-state shift, against its own site in the perfect crystal (or, if it's on none, the mean of the sites), in eV", "methods_and_checks": ["Each is a ΔSCF shift in VASP, with a whole core hole, on r²SCAN's structure in a cell of 168 sites, and is positive for a higher binding energy. A small v is a vacancy. This method missed its lab check: r²SCAN's shifts of hosts' atoms were a mean 56% off those measured for the same bonds at surfaces, at interfaces and in films, mostly too large at charged defects and too small at neutral ones, and its shifts of guests were 89% off. That of Si–H in silicon had the wrong sign, and no metal's line was checked."], "members": [{"member": "C_N–v_N(+2)", "note": "The N is on or near a site of its own, 2.8 Å from the nearest part of the defect, and has 3 Si at 1.66 to 1.77 Å. It was chosen for its initial-state shift. The empty site of N is of kind 2 of 2, which has 3 Si at 1.73 Å in the perfect crystal. The site of N that holds C is of kind 1 of 2, which has 3 Si at 1.73 to 1.74 Å in the perfect crystal.", "r²SCAN": 1.75, "HSE06": 1.78, "PBEsol": 1.67}, {"member": "C_N–v_N(0)", "note": "The N is on or near a site of its own, 2.9 Å from the nearest part of the defect, and has 3 Si at 1.70 to 1.75 Å. It was chosen for its initial-state shift. The empty site of N is of kind 2 of 2, which has 3 Si at 1.73 Å in the perfect crystal. The site of N that holds C is of kind 1 of 2, which has 3 Si at 1.73 to 1.74 Å in the perfect crystal. Another N's initial-state shift in r²SCAN is the other way, -0.18 eV against this one's +0.33.", "r²SCAN": 0.23, "HSE06": 0.26, "PBEsol": 0.21}, {"member": "O_N–v_N(0)", "note": "The N is on or near a site of its own, 3.1 Å from the nearest part of the defect, and has 3 Si at 1.71 to 1.72 Å. It was chosen for its initial-state shift. The empty site of N is of kind 2 of 2, which has 3 Si at 1.73 Å in the perfect crystal. The site of N that holds O is of kind 1 of 2, which has 3 Si at 1.73 to 1.74 Å in the perfect crystal.", "HSE06": -0.58, "PBEsol": -0.54}]}]}